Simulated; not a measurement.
{"subject": "Diffusion of the Co vacancy along the coincidence interface of Si-terminated CoSi2(111) with Ti(0001)", "series": ["Vacancies, alone or with a guest, diffusing along the coincidence interface of Si-terminated CoSi2(111) with Ti(0001), in which the moving element changes", "Diffusion of the Co vacancy along interfaces of CoSi2 (fluorite), in which the liner or cap changes"], "method": "Plane-wave PAW r²SCAN, at a cutoff of 510 eV, with no spin–orbit coupling, zero-point energy, tunnelling or entropy. The periodic cell has 153 sites and one defect, 9.9 Å from its images. Its size is fixed, as are the atoms at its second interface, 15.2 Å away through the CoSi2 and 9.3 Å on the other side. The perfect crystal's cell has 96 sites, and meshes that are about as dense. A learned potential proposed the defect's forms and the hops between them, some of several atoms at once, from 4.5 Å into the CoSi2, where heights are negative, to 1.0 Å beyond the interface. An optimiser of ours then relaxed on r²SCAN's forces the forms that might be lowest, and the forms and saddles of the lowest routes, aiming at 0.03 eV/Å, on 4 k-points and with a Gaussian smearing of 0.25 eV. Those runs had no spin. Hops in which atoms pass from site to site in a ring round the cell, or that take an antisite about half its width from the rest of the defect, were left out. Each relaxed hop was traced from end to end, in steps that move no atom by more than about 1 Å, so a short one may have no points but its ends and its top. No frequencies were calculated. Each energy is a single point on 30 k-points, with a search for lower electronic states, extrapolated from a smearing of 0.15 eV. There the program solves a few k-points and interpolates to the rest, and the search's trials take a coarser mesh. The other methods are such single points on r²SCAN's deciding structures, on 30 k-points, scaled to their own volume of CoSi2: PBEsol (390 eV, lengths × 0.9993) and RPBE (390 eV, lengths × 1.0144). Lengths, charges and moments are r²SCAN's. A route is a chain of hops that carries the defect on without end, at least partly along the named direction, and its migration barrier is its highest point over that defect's lowest form. Either element could hop into the vacancy, making antisites near it (up to three in the search's starts), so the defect is any such group that lacks one Co atom, and it travels whole. Routes that need a second vacancy are left out. The clean interface has the crystal's composition, and a strongly bound defect may mean that a real one doesn't. Each migration barrier counts from the lowest state in its own cell, so where the interface binds the mover it can have a higher one than the crystal and still carry more.", "known_errors": "In random cases without a gap, a second search, twice as hard and on another potential, changed the easiest direction's value by 0.03 eV on average (2% of the mean value), and by over 0.1 eV in 4 of 32, and the other direction's by 0.02 eV on average (1% of the mean value), and by over 0.1 eV in 3 of 32. In tests, mostly of metals' grain boundaries, a new search in a cell of about twice the area changed the easiest direction's value by 0.15 eV on average (8% of the mean value), and by over 0.1 eV in 7 of 12, and the other direction's by 0.13 eV on average (6% of the mean value), and by over 0.1 eV in 3 of 11. One ordered boundary or interface at 0 K isn't a real one, which is more disordered and has many routes. ", "lab_check": "This sort missed its lab check, of activation energies along wires' interfaces. Differences between liners or caps were off by 0.39 eV, or 128% of their measured size. Real liners and caps are often amorphous, and ours are crystals.", "clean_interface": {"method": "r²SCAN", "surface_cells_of_wire_and_partner": [7, 12], "angle_between_their_shortest_lattice_vectors_deg": 10.9, "wire_strain_percent": 0, "partner_principal_strains_percent": [-2.2, -2.2], "wire_thickness_A": 15.2, "partner_thickness_A": 9.3, "wire_atoms_in_a_full_layer": 21, "wire_atoms_added_at_the_interface": 0, "wires_outer_layers": [{"atoms": 21, "spacing_from_the_partners_first_layer_A": 2.54}], "pairs_across_the_interface": {"Co-Ti": {"shortest_A": 2.64, "within_3.43_A": {"pairs_per_nm2": 22.2, "mean_A": 2.83}}, "Si-Ti": {"shortest_A": 2.46, "within_3.25_A": {"pairs_per_nm2": 37.4, "mean_A": 2.69}}}, "a_layer_of_the_wire": "It has 3 planes, over which its values are means. The outermost plane is 1.81 Å from the partner's first layer.", "work_of_separation_J_m2": 4.07, "work_of_parting_one_layer_within_the_wire_J_m2": 3.36, "partner": "Every layer of it has distorted, by 0.51 to 0.93 Å.", "doubts": ["Some of these results are doubtful; see the notes after them."], "found_by": "learned potentials' searches over translations and the number of the wire's formula units, with the lowest forms relaxed in r²SCAN. The orientation and termination were chosen, and the interface was kept sharp.", "notes_on_the_results": {"doubts": ["It has an electronic state 0.18 eV a cell below the one in which it was relaxed."]}}, "doubts": ["Some of these results are doubtful; see the notes after them."], "in_the_perfect_crystal": [{"defect": "the Co vacancy", "searched": {"PET-OMAT": {"starts": 76, "forms": 35, "paths": 218}, "r²SCAN": {"forms": 7, "paths": 2, "further_tops_looked_at": 4}}, "forms": [{"form": "A", "emptiest_Co_site_before_it_was_emptied": {"neighbours_A": {"Si": [2.3, 2.3, 2.3, 2.3, 2.3, 2.3, 2.3, 2.3]}, "next_atom_beyond_those_A": 3.76, "Voronoi_volume_A3": 10.6}, "nearest_atom_to_that_site_now_A": 2.27, "over_the_lowest_form_eV": {"r²SCAN": 0.0}}, {"form": "B", "emptiest_Co_site_before_it_was_emptied": {"neighbours_A": {"Si": [2.3, 2.3, 2.3, 2.3, 2.3, 2.3, 2.3, 2.3]}, "next_atom_beyond_those_A": 3.76, "Voronoi_volume_A3": 10.6}, "nearest_atom_to_that_site_now_A": 2.27, "host_atoms_well_off_their_sites": 1, "over_the_lowest_form_eV": {"r²SCAN": 1.42}}, {"form": "C", "antisites": ["Si on Co, 4.4 Å from the empty site"], "element_of_the_empty_site": "Si", "emptiest_Si_site_before_it_was_emptied": {"neighbours_A": {"Co": [2.3, 2.3, 2.3, 2.3], "Si": [2.66, 2.66, 2.66, 2.66, 2.66, 2.66]}, "next_atom_beyond_those_A": 3.76, "Voronoi_volume_A3": 13.5}, "nearest_atom_to_that_site_now_A": 2.15, "over_the_lowest_form_eV": {"r²SCAN": 2.16}}, {"form": "D", "antisites": ["Co on Si, 2.3 Å from the empty site", "Si on Co, 3.8 Å from the empty site"], "element_of_the_empty_site": "Co", "emptiest_Co_site_before_it_was_emptied": {"neighbours_A": {"Si": [2.3, 2.3, 2.3, 2.3, 2.3, 2.3, 2.3, 2.3]}, "next_atom_beyond_those_A": 3.76, "Voronoi_volume_A3": 10.6}, "nearest_atom_to_that_site_now_A": 1.95, "over_the_lowest_form_eV": {"r²SCAN": 2.42}}, {"form": "E", "antisites": ["Si on Co, 3.8 Å from the empty site"], "atoms_between_sites": ["Co"], "element_of_the_empty_site": "Co", "emptiest_Co_site_before_it_was_emptied": {"neighbours_A": {"Si": [2.3, 2.3, 2.3, 2.3, 2.3, 2.3, 2.3, 2.3]}, "next_atom_beyond_those_A": 3.76, "Voronoi_volume_A3": 10.6}, "nearest_atom_to_that_site_now_A": 2.16, "host_atoms_well_off_their_sites": 1, "over_the_lowest_form_eV": {"r²SCAN": 2.59}}, {"form": "F", "antisites": ["Si on Co, 2.3 Å from the empty site", "Si on Co, 2.3 Å from the empty site"], "atoms_between_sites": ["Co"], "element_of_the_empty_site": "Si", "emptiest_Si_site_before_it_was_emptied": {"neighbours_A": {"Co": [2.3, 2.3, 2.3, 2.3], "Si": [2.66, 2.66, 2.66, 2.66, 2.66, 2.66]}, "next_atom_beyond_those_A": 3.76, "Voronoi_volume_A3": 13.5}, "nearest_atom_to_that_site_now_A": 1.96, "host_atoms_well_off_their_sites": 1, "over_the_lowest_form_eV": {"r²SCAN": 2.94}}, {"form": "G", "emptiest_Co_site_before_it_was_emptied": {"neighbours_A": {"Si": [2.3, 2.3, 2.3, 2.3, 2.3, 2.3, 2.3, 2.3]}, "next_atom_beyond_those_A": 3.76, "Voronoi_volume_A3": 10.6}, "nearest_atom_to_that_site_now_A": 2.26, "host_atoms_well_off_their_sites": 2, "over_the_lowest_form_eV": {"r²SCAN": 3.37}}], "main_hops": [{"hop": 1, "between_forms": ["A", "B"], "atoms_that_move_A": [["Co", 2.55]], "Co_at_the_top": {"neighbours_A": {"Si": [2.13, 2.14, 2.16, 2.17]}, "next_atom_beyond_those_A": 2.74, "Voronoi_volume_A3": 13.2, "Bader_charge_e": -0.87}, "top_over_its_two_ends_eV": {"r²SCAN": [2.63, 1.2]}, "top_over_the_lowest_form_eV": {"r²SCAN": 2.63}}], "lowest_route_in_any_direction": {"hops_in_a_repeat": 2, "repeat_A": 3.76, "highest_hop": 1, "migration_barrier_eV": {"r²SCAN": 2.63, "PBEsol": 2.56, "RPBE": 2.32}}}], "at_the_interface": [{"defect": "the Co vacancy", "searched": {"PET-OMAT": {"starts": 785, "forms": 212, "paths": 1099}, "r²SCAN": {"forms": 22, "paths": 21, "further_tops_looked_at": 100}}, "forms": [{"form": "A", "emptiest_Co_site_before_it_was_emptied": {"height_A": -1.69, "neighbours_A": {"Si": [2.24, 2.24, 2.24, 2.29, 2.31, 2.31, 2.31], "Ti": [2.64]}, "next_atom_beyond_those_A": 3.71, "Voronoi_volume_A3": 10.7}, "nearest_atom_to_that_site_now_A": 2.04, "over_the_lowest_form_eV": {"r²SCAN": 0.0}}, {"form": "B", "emptiest_Co_site_before_it_was_emptied": {"height_A": -1.69, "neighbours_A": {"Si": [2.24, 2.24, 2.24, 2.29, 2.31, 2.31, 2.31], "Ti": [2.64]}, "next_atom_beyond_those_A": 3.71, "Voronoi_volume_A3": 10.7}, "nearest_atom_to_that_site_now_A": 2.12, "over_the_lowest_form_eV": {"r²SCAN": 0.17}}, {"form": "C", "emptiest_Co_site_before_it_was_emptied": {"height_A": -1.56, "neighbours_A": {"Si": [2.26, 2.27, 2.28, 2.31, 2.34, 2.34, 2.36]}, "next_atom_beyond_those_A": 2.73, "Voronoi_volume_A3": 10.9}, "nearest_atom_to_that_site_now_A": 2.16, "over_the_lowest_form_eV": {"r²SCAN": 0.36}}, {"form": "D", "emptiest_Co_site_before_it_was_emptied": {"height_A": -1.56, "neighbours_A": {"Si": [2.26, 2.27, 2.28, 2.31, 2.34, 2.34, 2.36]}, "next_atom_beyond_those_A": 2.73, "Voronoi_volume_A3": 10.9}, "nearest_atom_to_that_site_now_A": 2.13, "over_the_lowest_form_eV": {"r²SCAN": 0.41}}, {"form": "E", "emptiest_Co_site_before_it_was_emptied": {"height_A": -1.56, "neighbours_A": {"Si": [2.26, 2.27, 2.28, 2.31, 2.34, 2.34, 2.36]}, "next_atom_beyond_those_A": 2.73, "Voronoi_volume_A3": 10.9}, "nearest_atom_to_that_site_now_A": 2.15, "over_the_lowest_form_eV": {"r²SCAN": 0.5}}, {"form": "F", "emptiest_Co_site_before_it_was_emptied": {"height_A": -1.51, "neighbours_A": {"Si": [2.2, 2.3, 2.31, 2.32, 2.36, 2.37, 2.43], "Ti": [2.65, 2.86, 2.91]}, "next_atom_beyond_those_A": 3.69, "Voronoi_volume_A3": 11.0}, "nearest_atom_to_that_site_now_A": 1.89, "over_the_lowest_form_eV": {"r²SCAN": 0.57}}, {"form": "G", "emptiest_Co_site_before_it_was_emptied": {"height_A": -1.51, "neighbours_A": {"Si": [2.2, 2.3, 2.31, 2.32, 2.36, 2.37, 2.43], "Ti": [2.65, 2.86, 2.91]}, "next_atom_beyond_those_A": 3.69, "Voronoi_volume_A3": 11.0}, "nearest_atom_to_that_site_now_A": 1.98, "over_the_lowest_form_eV": {"r²SCAN": 0.64}}, {"form": "H", "emptiest_Co_site_before_it_was_emptied": {"height_A": -1.51, "neighbours_A": {"Si": [2.2, 2.3, 2.31, 2.32, 2.36, 2.37, 2.43], "Ti": [2.65, 2.86, 2.91]}, "next_atom_beyond_those_A": 3.69, "Voronoi_volume_A3": 11.0}, "nearest_atom_to_that_site_now_A": 1.91, "over_the_lowest_form_eV": {"r²SCAN": 0.64}}, {"form": "I", "emptiest_Co_site_before_it_was_emptied": {"height_A": -1.51, "neighbours_A": {"Si": [2.2, 2.3, 2.31, 2.32, 2.36, 2.37, 2.43], "Ti": [2.65, 2.86, 2.91]}, "next_atom_beyond_those_A": 3.69, "Voronoi_volume_A3": 11.0}, "nearest_atom_to_that_site_now_A": 2.04, "over_the_lowest_form_eV": {"r²SCAN": 0.87}}, {"form": "J", "emptiest_Co_site_before_it_was_emptied": {"height_A": -1.51, "neighbours_A": {"Si": [2.2, 2.3, 2.31, 2.32, 2.36, 2.37, 2.43], "Ti": [2.65, 2.86, 2.91]}, "next_atom_beyond_those_A": 3.69, "Voronoi_volume_A3": 11.0}, "nearest_atom_to_that_site_now_A": 1.62, "over_the_lowest_form_eV": {"r²SCAN": 1.04}}, {"form": "K", "antisites": ["Co on Si, 2.4 Å from the empty site", "Si on Co, 3.9 Å from the empty site"], "atoms_between_sites": ["Ti"], "element_of_the_empty_site": "Co", "emptiest_Co_site_before_it_was_emptied": {"height_A": -1.51, "neighbours_A": {"Si": [2.2, 2.3, 2.31, 2.32, 2.36, 2.37, 2.43], "Ti": [2.65, 2.86, 2.91]}, "next_atom_beyond_those_A": 3.69, "Voronoi_volume_A3": 11.0}, "nearest_atom_to_that_site_now_A": 1.59, "over_the_lowest_form_eV": {"r²SCAN": 1.77}}, {"form": "L", "antisites": ["Co on Si, 2.4 Å from the empty site", "Si on Co, 3.9 Å from the empty site"], "element_of_the_empty_site": "Co", "emptiest_Co_site_before_it_was_emptied": {"height_A": -1.56, "neighbours_A": {"Si": [2.26, 2.27, 2.28, 2.31, 2.34, 2.34, 2.36]}, "next_atom_beyond_those_A": 2.73, "Voronoi_volume_A3": 10.9}, "nearest_atom_to_that_site_now_A": 1.95, "over_the_lowest_form_eV": {"r²SCAN": 1.91}}], "main_hops": [{"hop": 1, "between_forms": ["K", "E"], "atoms_that_move_A": [["Co", 2.44], ["Si", 2.37]], "Co_at_the_top": {"height_A": -1.93, "neighbours_A": {"Si": [2.22, 2.26, 2.31, 2.43]}, "next_atom_beyond_those_A": 2.75, "Voronoi_volume_A3": 14.7, "moment_muB": 0.35}, "top_over_its_two_ends_eV": {"r²SCAN": [0.73, 2.0]}, "top_over_the_lowest_form_eV": {"r²SCAN": 2.5}}, {"hop": 2, "between_forms": ["J", "D"], "atoms_that_move_A": [["Co", 3.38], ["Ti", 0.98], ["Ti", 0.9], ["Ti", 0.85]], "Co_at_the_top": {"height_A": -0.69, "neighbours_A": {"Si": [2.16, 2.21, 2.24, 2.72], "Ti": [2.43, 2.53]}, "next_atom_beyond_those_A": 2.74, "Voronoi_volume_A3": 12.9, "moment_muB": -0.57}, "top_over_its_two_ends_eV": {"r²SCAN": [1.77, 2.4]}, "top_over_the_lowest_form_eV": {"r²SCAN": 2.81}}, {"hop": 3, "between_forms": ["D", "G"], "atoms_that_move_A": [["Co", 3.72], ["Ti", 0.88]], "Co_at_the_top": {"height_A": -0.58, "neighbours_A": {"Si": [2.19, 2.21, 2.27], "Ti": [2.33]}, "next_atom_beyond_those_A": 2.67, "Voronoi_volume_A3": 13.2, "moment_muB": 0.51}, "top_over_its_two_ends_eV": {"r²SCAN": [2.49, 2.26]}, "top_over_the_lowest_form_eV": {"r²SCAN": 2.9}}, {"hop": 4, "between_forms": ["I", "L"], "atoms_that_move_A": [["Si", 2.5], ["Co", 2.21], ["Ti", 1.01], ["Ti", 0.83]], "Si_at_the_top": {"height_A": -1.5, "neighbours_A": {"Co": [2.42], "Si": [2.46, 2.46, 2.54, 2.55, 2.65, 3.04], "Ti": [2.6, 2.65, 2.79]}, "next_atom_beyond_those_A": 3.57, "Voronoi_volume_A3": 13.7, "moment_muB": -0.01}, "top": "A saddle that converged only to 0.21 eV/Å.", "top_over_its_two_ends_eV": {"r²SCAN": [2.1, 1.06]}, "top_over_the_lowest_form_eV": {"r²SCAN": 2.97}}], "lowest_route_along_[-101]": {"hops_in_a_repeat": 12, "repeat_A": {"[-101]": 9.4, "[1-21]": 3.25}, "highest_hop": 4, "migration_barrier_eV": {"r²SCAN": 2.97, "PBEsol": 2.69, "RPBE": 2.33}}, "lowest_route_along_[1-21]": {"hops_in_a_repeat": 12, "repeat_A": {"[-101]": 9.4, "[1-21]": 3.25}, "highest_hop": 4, "migration_barrier_eV": {"r²SCAN": 2.97, "PBEsol": 2.69, "RPBE": 2.33}}}], "result": {"in the perfect crystal": {"migration_barrier_eV": {"r²SCAN": 2.63, "PBEsol": 2.56, "RPBE": 2.32}}, "along [-101]": {"migration_barrier_eV": {"r²SCAN": 2.97, "PBEsol": 2.69, "RPBE": 2.33}}, "along [1-21]": {"migration_barrier_eV": {"r²SCAN": 2.97, "PBEsol": 2.69, "RPBE": 2.33}}, "easiest_top_over_the_lowest_state_in_the_perfect_crystal_eV": {"r²SCAN": 2.64, "PBEsol": 2.38, "RPBE": 2.07}, "easiest_direction_less_the_perfect_crystal_eV": {"r²SCAN": 0.34, "PBEsol": 0.13, "RPBE": 0.01}, "with_the_segregation_energy_counted": {"about": "That difference plus the segregation energy is the change in the activation energy of the flux that this defect carries, while it's dilute and in equilibrium with the perfect crystal. A strongly bound one soon fills its sites, and then gains less. Another defect may carry more."}, "log10_rates": {"about": "The common logarithm of (kT/h) exp(−E/kT), per second, with that migration barrier as E. The prefactor is assumed, and entropies and correlation are left out, so it may be off by a few powers of ten. It's for a defect that is already there.", "at_100_C": {"easiest direction": {"r²SCAN": -27.2, "PBEsol": -23.4, "RPBE": -18.6, "spread": 8.6}, "perfect crystal": {"r²SCAN": -22.6, "PBEsol": -21.7, "RPBE": -18.4, "spread": 4.2}}, "at_400_C": {"easiest direction": {"r²SCAN": -9.1, "PBEsol": -7.0, "RPBE": -4.3, "spread": 4.8}, "perfect crystal": {"r²SCAN": -6.5, "PBEsol": -6.0, "RPBE": -4.2, "spread": 2.3}}}}, "structures": {"of": "the Co vacancy, at the interface, relaxed in r²SCAN", "cell_A": [[9.3964, 3.255, 0.0], [-7.5171, 6.51, 0.0], [0.0, 0.0, 24.5495]], "interface_at_z_A": 12.27, "symbols": "Si Si Si Si Si Si Si Si Si Si Si Si Si Si Ti Ti Ti Ti Ti Ti Ti Ti Ti Ti Ti Ti Co Co Co Co Co Co Co Si Si Si Si Si Si Si Si Si Si Si Si Si Si Si Si Si Si Si Si Si Si Si Si Si Si Si Si Si Si Si Si Si Si Si Si Si Si Si Si Si Si Si Si Si Si Si Si Si Si Si Si Si Si Si Si Ti Ti Ti Ti Ti Ti Ti Ti Ti Ti Ti Ti Ti Ti Ti Ti Ti Ti Ti Ti Ti Ti Ti Ti Ti Ti Ti Ti Ti Ti Ti Ti Ti Ti Ti Ti Co Co Co Co Co Co Co Co Co Co Co Co Co Co Co Co Co Co Co Co Co Co Co Co Co Co Co", "lowest_form_A": [[0.0, 0.01, 22.32], [-1.72, 3.3, 22.28], [-3.8, 6.37, 22.28], [1.96, 3.3, 22.22], [-0.1, 6.63, 22.28], [5.57, 3.31, 22.22], [3.75, 6.43, 22.22], [7.54, 4.41, 23.76], [-3.76, 4.34, 23.73], [1.92, 1.04, 23.76], [0.01, 4.34, 23.73], [-1.88, 7.61, 23.73], [3.76, 4.35, 23.66], [1.82, 7.59, 23.76], [1.88, 1.01, 20.95], [-2.58, 3.98, 19.99], [-2.79, 6.77, 19.99], [3.94, 2.81, 20.15], [0.18, 2.94, 20.34], [-0.26, 5.55, 19.99], [-0.75, 8.46, 20.34], [2.34, 4.96, 20.15], [1.81, 7.65, 20.95], [7.6, 4.39, 20.95], [5.0, 5.27, 20.15], [-5.06, 4.9, 20.34], [-0.02, 8.79, 22.92], [5.71, 5.49, 22.81], [-5.71, 5.36, 22.92], [0.1, 2.15, 22.92], [-1.88, 5.43, 22.82], [3.78, 2.09, 22.81], [1.8, 5.47, 22.81], [-5.64, 5.41, 0.69], [0.03, 2.18, 0.69], [-1.87, 5.43, 0.64], [3.77, 2.17, 0.64], [1.87, 5.43, 0.64], [-0.01, 8.71, 0.69], [5.65, 5.44, 0.64], [0.01, 0.01, 2.22], [-1.87, 3.28, 2.23], [-3.74, 6.51, 2.23], [1.89, 3.27, 2.21], [-0.0, 6.51, 2.23], [5.64, 3.27, 2.21], [3.76, 6.51, 2.21], [-3.75, 4.35, 3.75], [1.89, 1.09, 3.75], [0.02, 4.35, 3.75], [-1.86, 7.61, 3.75], [3.77, 4.35, 3.71], [1.89, 7.6, 3.75], [7.53, 4.36, 3.75], [-5.63, 5.43, 5.27], [0.01, 2.18, 5.28], [-1.87, 5.43, 5.29], [3.78, 2.18, 5.3], [1.89, 5.42, 5.3], [0.01, 8.69, 5.28], [5.64, 5.44, 5.29], [-1.88, 3.27, 6.82], [-3.73, 6.54, 6.82], [1.89, 3.25, 6.8], [0.02, 6.5, 6.83], [5.67, 3.26, 6.8], [3.77, 6.53, 6.8], [0.02, 0.01, 6.8], [-3.74, 4.37, 8.36], [1.89, 1.1, 8.35], [-0.01, 4.34, 8.39], [-1.84, 7.59, 8.39], [3.78, 4.35, 8.28], [1.9, 7.6, 8.36], [7.54, 4.34, 8.36], [-0.02, 2.17, 9.84], [-1.86, 5.43, 9.86], [3.82, 2.21, 9.88], [1.85, 5.4, 9.87], [0.07, 8.65, 9.85], [5.65, 5.45, 9.85], [-5.62, 5.48, 9.8], [-2.05, 3.21, 11.38], [-3.69, 6.68, 11.32], [2.03, 3.38, 11.35], [0.14, 6.41, 11.44], [5.53, 3.32, 11.34], [3.8, 6.26, 11.29], [0.04, 0.0, 11.36], [-5.41, 5.39, 12.46], [-0.09, 2.3, 12.56], [-1.92, 5.41, 12.74], [4.95, 1.73, 13.34], [2.35, 1.58, 13.3], [0.92, 4.65, 13.42], [0.04, 8.57, 12.68], [3.74, 4.26, 13.28], [2.23, 6.86, 13.28], [0.3, 0.09, 14.15], [6.8, 4.5, 13.31], [5.32, 6.6, 13.4], [1.2, 0.49, 16.43], [-2.01, 3.86, 15.24], [-3.44, 6.29, 15.14], [3.21, 2.65, 15.55], [0.51, 2.9, 15.38], [-0.63, 6.26, 15.17], [6.47, 2.34, 15.42], [2.64, 5.43, 15.58], [1.48, 7.91, 15.82], [7.95, 4.38, 15.89], [5.24, 4.68, 15.54], [4.02, 7.77, 15.41], [-4.62, 6.12, 17.99], [-1.03, 2.76, 17.92], [-1.92, 5.49, 17.65], [-2.76, 8.14, 17.5], [1.91, 2.34, 18.15], [0.77, 4.9, 17.42], [0.06, 7.51, 17.98], [3.81, 4.31, 17.9], [2.84, 7.08, 18.14], [-0.01, -0.01, 18.98], [6.57, 3.85, 18.22], [-3.8, 3.34, 17.48], [1.87, 7.59, 1.45], [7.52, 4.37, 1.45], [-3.75, 4.35, 1.44], [1.91, 1.08, 1.45], [0.0, 4.35, 1.44], [-1.88, 7.6, 1.44], [3.76, 4.35, 1.37], [3.76, 6.51, 4.51], [0.01, 0.01, 4.51], [-1.87, 3.26, 4.53], [-3.74, 6.52, 4.53], [1.9, 3.26, 4.51], [0.02, 6.52, 4.54], [5.65, 3.27, 4.51], [5.64, 5.43, 7.62], [-5.62, 5.44, 7.57], [0.01, 2.18, 7.58], [-1.86, 5.44, 7.59], [3.8, 2.2, 7.63], [1.9, 5.4, 7.63], [0.03, 8.68, 7.58], [7.49, 4.29, 10.7], [-3.77, 4.41, 10.72], [1.89, 1.17, 10.69], [-0.05, 4.29, 10.77], [-1.76, 7.59, 10.76], [1.98, 7.57, 10.7]], "top_of_the_easiest_route_A": [[0.0, 0.01, 22.32], [-1.72, 3.3, 22.28], [-3.8, 6.37, 22.28], [1.96, 3.3, 22.22], [-0.1, 6.63, 22.28], [5.57, 3.31, 22.22], [3.75, 6.43, 22.22], [7.54, 4.41, 23.76], [-3.76, 4.34, 23.73], [1.92, 1.04, 23.76], [0.01, 4.34, 23.73], [-1.88, 7.61, 23.73], [3.76, 4.35, 23.66], [1.82, 7.59, 23.76], [1.88, 1.01, 20.95], [-2.58, 3.98, 19.99], [-2.79, 6.77, 19.99], [3.94, 2.81, 20.15], [0.18, 2.94, 20.34], [-0.26, 5.55, 19.99], [-0.75, 8.46, 20.34], [2.34, 4.96, 20.15], [1.81, 7.65, 20.95], [7.6, 4.39, 20.95], [5.0, 5.27, 20.15], [-5.06, 4.9, 20.34], [-0.02, 8.79, 22.92], [5.71, 5.49, 22.81], [-5.71, 5.36, 22.92], [0.1, 2.15, 22.92], [-1.88, 5.43, 22.82], [3.78, 2.09, 22.81], [1.8, 5.47, 22.81], [-5.65, 5.4, 0.69], [0.01, 2.18, 0.68], [-1.89, 5.43, 0.64], [3.76, 2.16, 0.64], [1.86, 5.43, 0.64], [-0.02, 8.7, 0.69], [5.64, 5.44, 0.64], [-0.01, 0.0, 2.21], [-1.89, 3.27, 2.24], [-3.76, 6.5, 2.2], [1.87, 3.26, 2.19], [-0.02, 6.51, 2.22], [5.62, 3.27, 2.22], [3.75, 6.5, 2.22], [-3.78, 4.33, 3.74], [1.86, 1.08, 3.74], [-0.04, 4.34, 3.74], [-1.9, 7.61, 3.74], [3.74, 4.34, 3.7], [1.87, 7.59, 3.75], [7.5, 4.34, 3.75], [-5.66, 5.42, 5.27], [-0.02, 2.16, 5.26], [-1.9, 5.42, 5.27], [3.73, 2.17, 5.23], [1.84, 5.42, 5.25], [-0.02, 8.69, 5.28], [5.61, 5.42, 5.37], [-1.92, 3.24, 6.82], [-3.79, 6.5, 6.77], [1.82, 3.24, 6.77], [-0.05, 6.52, 6.8], [5.6, 3.27, 6.81], [3.72, 6.49, 6.81], [-0.01, -0.02, 6.79], [-3.78, 4.35, 8.32], [1.83, 1.1, 8.34], [-0.05, 4.28, 8.35], [-1.92, 7.6, 8.3], [3.69, 4.33, 8.23], [1.85, 7.57, 8.32], [7.45, 4.35, 8.4], [-0.26, 2.14, 9.88], [-1.83, 5.48, 9.82], [3.75, 2.24, 9.73], [1.85, 5.38, 9.79], [-0.02, 8.66, 9.82], [5.73, 7.41, 10.77], [-5.74, 5.49, 9.8], [-1.69, 3.28, 12.12], [-3.82, 7.12, 11.43], [2.03, 3.31, 11.33], [0.08, 6.35, 11.23], [5.73, 3.36, 11.22], [3.5, 6.34, 11.4], [-0.19, -0.04, 11.54], [-5.38, 5.42, 12.35], [0.29, 2.08, 12.84], [-2.2, 5.71, 12.57], [4.97, 2.14, 13.41], [2.57, 1.46, 13.52], [0.6, 4.72, 13.23], [-0.21, 8.2, 12.73], [3.43, 4.33, 13.32], [2.09, 6.95, 13.42], [-0.04, -0.32, 14.12], [7.04, 4.3, 13.27], [5.35, 6.44, 13.16], [1.59, 0.69, 15.99], [-1.81, 3.89, 14.82], [-3.14, 6.48, 15.23], [3.37, 2.85, 15.68], [0.72, 3.18, 15.51], [-0.34, 6.31, 15.21], [6.61, 2.4, 15.54], [2.59, 5.64, 15.64], [1.75, 8.36, 16.36], [8.09, 4.52, 15.89], [5.32, 4.78, 15.48], [4.23, 7.9, 15.24], [-4.59, 6.05, 17.9], [-0.99, 2.76, 17.95], [-1.82, 5.41, 17.57], [-2.67, 8.12, 17.59], [1.93, 2.2, 18.23], [0.98, 4.88, 17.62], [0.11, 7.49, 18.01], [3.78, 4.37, 17.9], [2.98, 6.99, 18.18], [0.03, 0.03, 18.93], [6.62, 3.83, 18.16], [-3.66, 3.39, 17.39], [1.86, 7.58, 1.46], [7.5, 4.37, 1.46], [-3.76, 4.34, 1.44], [1.89, 1.08, 1.44], [-0.02, 4.35, 1.44], [-1.89, 7.6, 1.44], [3.75, 4.34, 1.37], [3.75, 6.49, 4.53], [-0.02, -0.01, 4.5], [-1.92, 3.25, 4.55], [-3.78, 6.5, 4.49], [1.85, 3.25, 4.48], [-0.03, 6.52, 4.51], [5.62, 3.28, 4.52], [5.59, 5.43, 7.74], [-5.64, 5.41, 7.59], [-0.05, 2.12, 7.58], [-1.92, 5.42, 7.59], [3.71, 2.15, 7.51], [1.8, 5.4, 7.56], [-0.02, 8.71, 7.6], [6.72, 5.23, 10.46], [1.68, 1.13, 10.67], [-0.08, 4.22, 10.72], [-1.85, 7.62, 10.65], [3.87, 4.38, 10.49], [1.83, 7.64, 10.67]]}, "notes_on_the_results": {"doubts": ["For the Co vacancy, at the interface: in this narrow cell it can travel through its periodic image, by a closed row of displaced atoms or by leaving a part of itself behind, which is no lone defect's route. Such forms, and the hops whose proposed paths do so, were set aside, though one such form lies 0.30 eV lower in r²SCAN, at the relaxations' settings. ", "For the Co vacancy, at the interface: the host can rebuild around it into a structure that is 2.10 eV lower in r²SCAN, at the relaxations' settings. That was set aside, so its forms here are only metastable, and a route through rebuilt ones might have a lower top.", "For the Co vacancy, at the interface: in r²SCAN, the cell without the defect is magnetic, which may be an artefact.", "For the Co vacancy, at the interface: the final single point at its lowest form is magnetic, which lowers it by 0.25 eV in r²SCAN, and it wasn't relaxed in that state.", "For the Co vacancy, at the interface: the final single point at its highest point along [-101] is magnetic, which lowers it by 0.20 eV in r²SCAN, and it wasn't relaxed in that state.", "For the Co vacancy, at the interface: the final single point at its highest point along [1-21] is magnetic, which lowers it by 0.20 eV in r²SCAN, and it wasn't relaxed in that state."]}, "run_times": ["search for forms and paths on the learned potential PET-OMAT, 2 runs (152 atoms): 1,672 to 5,780 s each on 16 vCPUs (AMD EPYC, Intel Xeon).", "r²SCAN relaxations of forms, paths and saddles in the DFT code, 110 runs (95 to 152 atoms): 52 to 14,959 s each on 8 vCPUs (AMD EPYC, AMD EPYC 9755, Intel Xeon).", "search for forms and paths on the learned potential PET-OMAT, 31 runs (95 to 152 atoms): 4 to 2,673 s each on 8 vCPUs (AMD EPYC, Intel Xeon).", "r²SCAN single point, with a search for lower electronic states, in the DFT code, 4 runs (152 atoms): 7,283 to 11,265 s each on 16 vCPUs (AMD EPYC, Intel Xeon).", "r²SCAN single point, with a search for lower electronic states, in the DFT code, 12 runs (152 atoms): 210 to 436 s each on one H100.", "PBEsol stresses of the perfect crystal, for its lattice, in the DFT code (3 atoms): 6 s on 16 vCPUs (AMD EPYC).", "PBEsol single point, with a search for lower electronic states, in the DFT code, 2 runs (152 to 153 atoms): 509 to 549 s each on 16 vCPUs (AMD EPYC, Intel Xeon).", "PBEsol single point, with a search for lower electronic states, in the DFT code (152 atoms): 23 s on one H100.", "RPBE stresses of the perfect crystal, for its lattice, in the DFT code (3 atoms): 6 s on 16 vCPUs (AMD EPYC).", "RPBE single point, with a search for lower electronic states, in the DFT code, 2 runs (152 to 153 atoms): 540 to 2,141 s each on 16 vCPUs (AMD EPYC, Intel Xeon).", "RPBE single point, with a search for lower electronic states, in the DFT code (152 atoms): 30 s on one H100.", "r²SCAN single point, with a search for lower electronic states, in the DFT code, 2 runs (95 to 153 atoms): 33 to 238 s each on one H200.", "r²SCAN single point, with a search for lower electronic states, in the DFT code, 8 runs (95 to 96 atoms): 340 to 666 s each on 8 vCPUs (AMD EPYC).", "r²SCAN single point, with a search for lower electronic states, in the DFT code, in which at least one calculation stopped for want of memory (95 atoms): 644 s on 8 vCPUs (AMD EPYC).", "PBEsol single point, with a search for lower electronic states, in the DFT code, 3 runs (95 to 96 atoms): 149 to 234 s each on 8 vCPUs (AMD EPYC).", "RPBE single point, with a search for lower electronic states, in the DFT code, 3 runs (95 to 96 atoms): 137 to 205 s each on 8 vCPUs (AMD EPYC)."]}